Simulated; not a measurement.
{"formula": "FrGdSe4", "space_group": "P4/nbm", "property": "a calculation that gave no result", "of": {"calculation": "magnetocrystalline anisotropy", "settings": {"functional": "r2SCAN", "self-consistent": true}}, "method": {"name": "magnetocrystalline anisotropy, for the crystal as relaxed in r²SCAN+rVV10", "program": "dft"}, "notes": ["The remaining notes are on the crystal's structure and ground state.", "Nearly all the compounds of Fr from which the hull is built are copies of like elements' compounds, so a missing competing phase is likelier than usual.", "r²SCAN+rVV10 can choose the wrong magnetic order, or give one to a crystal that really has none."], "caution": "The crystal's structure or ground state is in some doubt; see the notes after the results.", "structure": {"origin_choice": 2, "cell": {"a": 6.307, "c": 9.097}, "sites": [["Fr", "2a", 0.25, 0.25, 0], ["Gd", "2b", 0.25, 0.25, 0.5], ["Se", "8m", 0.1155, 0.8845, 0.3111]], "relaxed_in": "r²SCAN+rVV10", "starting_structure": "a guess, made by putting other elements into another crystal's structure, with its cell estimated from like compounds, by learned potentials and a fit to DFT's volumes"}, "ground_state": {"method": "r²SCAN+rVV10", "program": "dft", "energy_above_hull_meV_per_atom": 0, "magnetic_order": "antiferromagnetic"}, "notes_on_the_results": {"notes": ["The anisotropy is not settled, since with spin–orbit coupling the moments end in another state. Second variation gives K = −0.269 MJ/m³, which isn't given as a value. Spin–orbit coupling is added to the collinear state by second variation. In r²SCAN the spin moments within atomic spheres are Gd ±7.02 μB. Without spin–orbit coupling, and on a rough k-mesh, the gap is about 1.0 eV. The finest k-mesh has 600 points, with 197 empty bands and a smearing of 0.05 eV.", "The remaining notes are on the crystal's structure and ground state.", "At its size, the gap in r²SCAN+rVV10 is typically 20 to 40% too narrow, by our tests, and can be under half the real one."]}, "run_times": {"this_calculation": ["r²SCAN single point with force-theorem magnetic anisotropy (12 atoms, 75 k-points, spin-polarised): 10 min on 4 vCPUs (Intel Xeon).", "r²SCAN single point with force-theorem magnetic anisotropy (12 atoms, 75 k-points, 600-point k-mesh for the non-self-consistent bands, spin-polarised): 7.9 min on 16 vCPUs (Intel Xeon).", "pymatgen, Ewald sums of magnetic dipoles: 1 s on 4 vCPUs (Intel Xeon).", "r²SCAN+SOC single point (12 atoms, 600 k-points): 2.0 h on 32 vCPUs (Intel Xeon).", "Together these used 68 vCPU-hours."]}}